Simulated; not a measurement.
{"title": "Ordered monolayers of R–NH₂ (R = butyl) on bare Ti(0001)", "method": "Plane-wave PAW DFT in VASP 6.6.1, at 0 K with no vibrations. rev-vdW-DF2 relaxed the structures, and r²SCAN+rVV10, optB88-vdW and BEEF-vdW are single points on those. The three vdW-DFs use VASP's recommended PAW datasets at 500 eV, and r²SCAN+rVV10 harder ones at 600 eV. The single points have real-space projectors, a dipole correction and on a metal a finer mesh of k-points than the relaxations. Smearing is Gaussian, of 0.15 eV on a metal and otherwise 0.03, and energies are extrapolated to none. At each density, rigid molecules with extended chains were packed from random starts, the learned potential PET-MAD-S with D3 relaxed and varied the best of those, and DFT relaxed the lowest few. The free molecule is the lowest of up to four conformers, with its chain extended.", "known_errors": "This kind of calculation missed our marks against measured monolayers, each of which was compared at its measured density, or else at the one with the lowest energy per molecule. For 33 layers the change of work function was off by 0.5 to 0.6 eV (69 to 87%, by the functional), mostly too negative, which is about as poor as guessing one value. Only 8 of those were measured from a clean face, and there rev-vdW-DF2 was off by 0.4 eV (56%). The tilts of 22 were off by 23° (109%), mostly too large. The thicknesses of 13 were off by 18%, and the densities of 18 by 19%, both mostly too small. The energies are unchecked. A second, harder search of 55 random layers found a packing over 0.1 eV lower for 3 of them, by up to 0.3 eV (16%). It moved their changes of work function, which depend strongly on the packing, by about 0.14 eV (12%) on average, and by up to 1.6 eV. Finer k-points moved 16 layers' energies by at most 0.02 eV (0.3% on average). The layer is a perfect crystal with at most three molecules in its cell, on a flat face. So small a cell can space the heads unevenly, which overstates a layer's crowding. A real layer has disordered chains, domains and pinholes, and may rebuild the face, as thiolates do on Cu, Ag and Au by binding adatoms. The search started from the stated form of the head, with acidic protons free to move, so another form may be lower. No barrier to forming the layer, or to its falling apart, was calculated. The energies leave out the entropy that a gas loses on binding, and any solvent, so they don't by themselves say which density forms. ", "face": {"name": "bare Ti(0001)", "made": "The slab was cut from the bulk crystal, with 4 atomic layers. The lowest 2 are held at the bulk's places. It keeps the lattice constants of r²SCAN+rVV10, and was relaxed again in each layer's own cell.", "caveat": "This slab's lowest state is magnetic in r²SCAN+rVV10, and more weakly so in RPBE, which wasn't checked against a measurement. The values here are with no spin."}, "molecule": {"formula": "C₄H₁₁N", "smiles": "NCCCC", "R": "butyl"}, "equation": "R–NH₂ → RNH₂*", "notation": "* marks what is on the face, and a negative energy is downhill from the clean face and the gas. A tilt is from the face's normal, and the thickness runs from the clean face's highest atom to each molecule's highest, both other than H, and is averaged over the cell's molecules. The change of work function is that of the vacuum level over the face, against that under the slab.", "layers": [{"molecules_per_nm²": 5.39, "area_per_molecule_Å²": 18.6, "molecules_in_the_cell": 2, "k_points": "6×9", "energy_of_the_equation_per_molecule_eV": {"rev-vdW-DF2": -1.24, "r²SCAN+rVV10": -1.35, "optB88-vdW": -1.39, "BEEF-vdW": -0.97}, "energy_per_area_in_rev-vdW-DF2_eV_per_nm²": -6.7, "change_of_work_function_eV": {"rev-vdW-DF2": -2.87, "r²SCAN+rVV10": -3.15, "optB88-vdW": -2.87, "BEEF-vdW": -2.68}, "work_function_of_the_clean_slab_eV": {"rev-vdW-DF2": 4.59, "r²SCAN+rVV10": 4.63, "optB88-vdW": 4.58, "BEEF-vdW": 4.53}, "tilt_of_each_tail_degrees": [3, 6], "thickness_Å": 7.6, "gauche_bonds_within_the_cell's_tails": 0, "each_molecule's_bonds_to_the_face_Å": ["N–Ti 2.24", "N–Ti 2.25"], "packings_relaxed_with_the_potential": 80, "DFT's_other_packings_above_it_eV_per_molecule": [0.06, 0.06], "doubts": ["Some of these results are doubtful; see the notes after them."], "notes_on_the_results": {"doubts": ["A run with spin in rev-vdW-DF2, on the relaxations' k-points, kept 2.8 μB a cell, which the values leave out."]}}, {"molecules_per_nm²": 4.49, "area_per_molecule_Å²": 22.3, "molecules_in_the_cell": 1, "k_points": "9×9", "energy_of_the_equation_per_molecule_eV": {"rev-vdW-DF2": -1.35, "r²SCAN+rVV10": -1.47, "optB88-vdW": -1.49, "BEEF-vdW": -1.14}, "energy_per_area_in_rev-vdW-DF2_eV_per_nm²": -6.1, "change_of_work_function_eV": {"rev-vdW-DF2": -2.66, "r²SCAN+rVV10": -2.91, "optB88-vdW": -2.66, "BEEF-vdW": -2.58}, "work_function_of_the_clean_slab_eV": {"rev-vdW-DF2": 4.59, "r²SCAN+rVV10": 4.62, "optB88-vdW": 4.58, "BEEF-vdW": 4.53}, "tilt_of_each_tail_degrees": [24], "thickness_Å": 7.1, "gauche_bonds_within_the_cell's_tails": 0, "each_molecule's_bonds_to_the_face_Å": ["N–Ti 2.24"], "packings_relaxed_with_the_potential": 53, "DFT's_other_packings_above_it_eV_per_molecule": [0.01, 0.05], "doubts": ["Some of these results are doubtful; see the notes after them."], "notes_on_the_results": {"doubts": ["A run with spin in rev-vdW-DF2, on the relaxations' k-points, kept 2.3 μB a cell, which the values leave out."]}}, {"molecules_per_nm²": 3.85, "area_per_molecule_Å²": 26.0, "molecules_in_the_cell": 2, "k_points": "4×8", "energy_of_the_equation_per_molecule_eV": {"rev-vdW-DF2": -1.39, "r²SCAN+rVV10": -1.53, "optB88-vdW": -1.53, "BEEF-vdW": -1.09}, "energy_per_area_in_rev-vdW-DF2_eV_per_nm²": -5.3, "change_of_work_function_eV": {"rev-vdW-DF2": -2.42, "r²SCAN+rVV10": -2.61, "optB88-vdW": -2.42, "BEEF-vdW": -2.37}, "work_function_of_the_clean_slab_eV": {"rev-vdW-DF2": 4.58, "r²SCAN+rVV10": 4.62, "optB88-vdW": 4.58, "BEEF-vdW": 4.53}, "tilt_of_each_tail_degrees": [54, 61], "thickness_Å": 5.6, "gauche_bonds_within_the_cell's_tails": 0, "each_molecule's_bonds_to_the_face_Å": ["N–Ti 2.23", "N–Ti 2.22"], "packings_relaxed_with_the_potential": 80, "DFT's_other_packings_above_it_eV_per_molecule": [0.03], "doubts": ["Some of these results are doubtful; see the notes after them."], "notes_on_the_results": {"doubts": ["A run with spin in rev-vdW-DF2, on the relaxations' k-points, kept 4.1 μB a cell, which the values leave out."]}}], "between_the_densities": {"molecules_per_nm²_with_the_lowest_energy_per_molecule": {"rev-vdW-DF2": 3.85, "r²SCAN+rVV10": 3.85, "optB88-vdW": 3.85, "BEEF-vdW": 4.49}, "one_density_is_within_0.05_eV_of_the_lowest_in_every_method": true, "energy_of_each_added_molecule_eV": {"from 3.85 to 4.49 per nm²": {"rev-vdW-DF2": -1.1, "r²SCAN+rVV10": -1.1, "optB88-vdW": -1.3, "BEEF-vdW": -1.4}, "from 4.49 to 5.39 per nm²": {"rev-vdW-DF2": -0.7, "r²SCAN+rVV10": -0.7, "optB88-vdW": -0.9, "BEEF-vdW": -0.1}}, "note": "An added molecule's energy is a small difference between two layers, which magnifies their errors several times."}, "structure_of_one_layer": {"molecules_per_nm²": 4.49, "cell_Å": [[4.391, 2.535, 0.0], [-4.391, 2.535, 0.0], [0.0, 0.0, 36.0]], "atoms_Å": ["Ti 0.00 1.69 1.00 held", "Ti 1.46 0.85 3.31 held", "Ti -0.09 1.64 5.68", "Ti -2.93 3.38 7.74", "Ti 2.93 1.69 1.00 held", "Ti 0.00 3.38 3.31 held", "Ti -1.47 4.33 5.68", "Ti -0.01 3.39 7.74", "Ti -2.93 1.69 1.00 held", "Ti -1.46 0.85 3.31 held", "Ti 1.54 4.18 5.68", "Ti 2.90 3.37 8.23", "N 3.12 3.45 10.46", "C 3.28 2.23 11.28", "C 3.71 2.47 12.72", "C 3.94 1.16 13.47", "C 4.42 1.36 14.91", "H 3.98 4.01 10.45", "H 2.35 4.05 10.80", "H 4.02 1.60 10.75", "H 2.32 1.68 11.23", "H 4.65 3.07 12.72", "H 2.96 3.09 13.25", "H 4.67 0.55 12.91", "H 3.00 0.58 13.47", "H 5.38 1.90 14.93", "H 3.69 1.94 15.49", "H 4.57 0.39 15.42"]}, "run_times": ["rev-vdW-DF2 relaxation of a molecule in VASP, with the learned potential PET-MAD-S choosing the steps, 2 runs (16 atoms): 189 to 276 s each on 32 vCPUs (AMD EPYC).", "single points of a molecule in VASP, in rev-vdW-DF2, optB88-vdW, BEEF-vdW (16 atoms): 224 s on 32 vCPUs (AMD EPYC).", "single points of a molecule in VASP, in r²SCAN+rVV10 (16 atoms): 197 s on 32 vCPUs (Intel Xeon).", "search over packings with the learned potential PET-MAD-S and D3, 2 runs (52 to 60 atoms): 258 to 364 s each on 32 vCPUs (AMD EPYC, Intel Xeon).", "rev-vdW-DF2 relaxation in VASP, with the learned potential PET-MAD-S choosing the steps, 6 runs (52 to 60 atoms): 1,131 to 5,234 s each on 32 vCPUs (AMD EPYC, Intel Xeon).", "rev-vdW-DF2 relaxation in VASP, with the learned potential PET-MAD-S choosing the steps, 10 runs (12 to 28 atoms): 892 to 4,245 s each on 16 vCPUs (AMD EPYC, Intel Xeon).", "single points in VASP, in rev-vdW-DF2, optB88-vdW, BEEF-vdW, 2 runs (52 to 60 atoms): 4,293 to 4,539 s each on 32 vCPUs (AMD EPYC, Intel Xeon).", "single points in VASP, in r²SCAN+rVV10, 6 runs (12 to 60 atoms): 3,757 to 9,693 s each on 32 vCPUs (AMD EPYC, Intel Xeon).", "single points in VASP, in rev-vdW-DF2, with spin, 2 runs (52 to 60 atoms): 760 to 1,184 s each on 32 vCPUs (AMD EPYC, Intel Xeon).", "single points in VASP, in rev-vdW-DF2, optB88-vdW, BEEF-vdW, 4 runs (12 to 28 atoms): 1,826 to 6,027 s each on 16 vCPUs (AMD EPYC, Intel Xeon).", "search over packings with the learned potential PET-MAD-S and D3 (28 atoms): 100 s on 16 vCPUs (Intel Xeon).", "single points in VASP, in rev-vdW-DF2, with spin (28 atoms): 804 s on 16 vCPUs (AMD EPYC)."]}